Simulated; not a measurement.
{"subject": "Diffusion of N along the Σ11 (113)[1-10] symmetric tilt boundary of Au (fcc)", "series": ["Solutes and the host's own atoms diffusing along the Σ11 (113)[1-10] symmetric tilt boundary of Au (fcc), in which the moving element changes", "Diffusion of N along grain boundaries of Au (fcc), in which the boundary changes", "Diffusion of N along the Σ11 (113)[1-10] symmetric tilt boundary of metals, in which the host changes"], "method": "Plane-wave PAW r²SCAN, at a cutoff of 510 eV, with no spin–orbit coupling, zero-point energy, tunnelling or entropy. The periodic cell has 110 sites and one defect, 8.7 Å from its images. Its size is fixed, as are the atoms at its second boundary, 13.8 Å away. The perfect crystal's cell has 108 sites, and meshes that are about as dense. A learned potential proposed the defect's forms and the hops between them, some of several atoms at once, within about 4.5 Å of the boundary. An optimiser of ours then relaxed on r²SCAN's forces the forms that might be lowest, and the forms and saddles of the lowest routes, aiming at 0.03 eV/Å, on 6 k-points and with a Gaussian smearing of 0.25 eV. Those runs had no spin. Hops in which atoms pass from site to site in a ring round the cell were left out. Each relaxed hop was traced from end to end, in steps that move no atom by more than about 1 Å, so a short one may have no points but its ends and its top. No frequencies were calculated. Each energy is a single point on 29 k-points, with a search for lower electronic states, extrapolated from a smearing of 0.15 eV. There the program solves a few k-points and interpolates to the rest, and the search's trials take a coarser mesh. The other methods are such single points on r²SCAN's deciding structures, on 29 k-points, scaled to their own volume of Au: PBEsol (480 eV, lengths × 0.9893) and RPBE (480 eV, lengths × 1.0183). Lengths, charges and moments are r²SCAN's. A route is a chain of hops that carries N on without end, at least partly along the named direction, and its migration barrier is its highest point over that defect's lowest form. Each activation energy counts from the lowest state in its own cell, so where the boundary binds the mover it can have a higher one than the crystal and still carry more. An activation energy adds the cost of forming that defect from the lowest state of N in the same cell, with the host's atoms taken from or given to the perfect crystal. N was made to travel only as an interstitial.", "known_errors": "In random cases without a gap, a second search, twice as hard and on another potential, changed the easiest direction's value by 0.03 eV on average (2% of the mean value), and by over 0.1 eV in 4 of 32, and the other direction's by 0.02 eV on average (1% of the mean value), and by over 0.1 eV in 3 of 32. In tests, mostly of metals' grain boundaries, a new search in a cell of about twice the area changed the easiest direction's value by 0.15 eV on average (8% of the mean value), and by over 0.1 eV in 7 of 12, and the other direction's by 0.13 eV on average (6% of the mean value), and by over 0.1 eV in 3 of 11. One ordered boundary or interface at 0 K isn't a real one, which is more disordered and has many routes.", "lab_check": "This sort missed its lab check, of activation energies in metals. Differences between guests in one metal were off by 0.41 eV, or 148% of their measured size. Differences between metals' self-diffusion were off by 0.50 eV, or 54% of their measured size. Most guests' measurements are of the triple product, which includes segregation, and were compared with the route's top over the guest in the perfect crystal. The median of three of our higher-energy boundaries stood for a polycrystal. Each was taken in its easiest direction, though a real polycrystal needs the harder ones too.", "clean_boundary": {"method": "r²SCAN", "crystal": "fcc", "sigma": 11, "disorientation_deg": 50.48, "energy_J_m2": 0.129, "excess_volume_A": 0.14, "work_of_separation_J_m2": 2.0, "roomiest_hole_radius_A": 2.22, "roomiest_hole_radius_in_the_bulk_A": 2.06, "repeat_in_coincidence_cells": 1, "found_by": "A search of 3,383 trials on interatomic potentials, ranked by the learned PET-MAD, varied the grains' slide, the boundary's number of atoms and its repeat, at the crystal's composition. r²SCAN relaxed the lowest candidates, and this is the lowest of those that ended soundly, or the simplest that ties with it."}, "in_the_perfect_crystal": [{"defect": "N on a site", "searched": {"PET-MAD": {"starts": 5, "forms": 1}, "r²SCAN": {"forms": 1}}, "forms": [{"form": "A", "N": {"neighbours_A": {"Au": [2.08, 2.08, 2.09]}, "next_atom_beyond_those_A": 3.19, "Voronoi_volume_A3": 16.3, "from_the_nearest_Au_site_A": 1.33, "Bader_charge_e": -0.69}, "over_the_lowest_form_eV": {"r²SCAN": 0.0}}], "lowest_form_over_the_lowest_state_of_N_here_eV": {"r²SCAN": 0.34, "PBEsol": 0.34, "RPBE": 0.25}}, {"defect": "N as an interstitial", "searched": {"PET-MAD": {"starts": 23, "forms": 2, "paths": 8}, "r²SCAN": {"forms": 2, "paths": 1}}, "forms": [{"form": "A", "N": {"neighbours_A": {"Au": [2.07, 2.07, 2.07, 2.07]}, "next_atom_beyond_those_A": 3.42, "Voronoi_volume_A3": 13.1, "Bader_charge_e": -0.8}, "over_the_lowest_form_eV": {"r²SCAN": 0.0}}, {"form": "B", "N": {"neighbours_A": {"Au": [2.24, 2.24, 2.24, 2.24, 2.24, 2.24]}, "next_atom_beyond_those_A": 3.56, "Voronoi_volume_A3": 11.2, "Bader_charge_e": -0.85}, "over_the_lowest_form_eV": {"r²SCAN": 0.54}}], "lowest_form_over_the_lowest_state_of_N_here_eV": {"r²SCAN": 0.0, "PBEsol": 0.0, "RPBE": 0.0}, "main_hops": [{"hop": 1, "between_forms": ["A", "B"], "atoms_that_move_A": [["N", 1.79]], "N_at_the_top": {"neighbours_A": {"Au": [2.07, 2.08, 2.08]}, "next_atom_beyond_those_A": 2.62, "Voronoi_volume_A3": 12.3, "Bader_charge_e": -0.8}, "top_over_its_two_ends_eV": {"r²SCAN": [0.72, 0.18]}, "top_over_the_lowest_form_eV": {"r²SCAN": 0.72}}], "lowest_route_in_any_direction": {"hops_in_a_repeat": 2, "repeat_A": 2.91, "highest_hop": 1, "migration_barrier_eV": {"r²SCAN": 0.72, "PBEsol": 0.73, "RPBE": 0.66}}}], "at_the_boundary": [{"defect": "N on a site", "searched": {"PET-MAD": {"starts": 20, "forms": 5}, "r²SCAN": {"forms": 2}}, "forms": [{"form": "A", "N": {"height_A": 0.06, "neighbours_A": {"Au": [2.08, 2.09, 2.11, 2.12]}, "next_atom_beyond_those_A": 3.42, "Voronoi_volume_A3": 15.1, "from_the_nearest_Au_site_A": 1.8, "Bader_charge_e": -0.77}, "over_the_lowest_form_eV": {"r²SCAN": 0.0}}], "lowest_form_over_the_lowest_state_of_N_here_eV": {"r²SCAN": 0.23, "PBEsol": 0.35, "RPBE": 0.07}}, {"defect": "N as an interstitial", "searched": {"PET-MAD": {"starts": 61, "forms": 14, "paths": 182}, "r²SCAN": {"forms": 6, "paths": 6, "further_tops_looked_at": 6}}, "forms": [{"form": "A", "N": {"height_A": 0.01, "neighbours_A": {"Au": [2.11, 2.2, 2.2, 2.2, 2.2]}, "next_atom_beyond_those_A": 3.44, "Voronoi_volume_A3": 12.7, "Bader_charge_e": -0.81}, "over_the_lowest_form_eV": {"r²SCAN": 0.0}}, {"form": "B", "N": {"height_A": 1.49, "neighbours_A": {"Au": [2.07, 2.08, 2.09, 2.09]}, "next_atom_beyond_those_A": 3.35, "Voronoi_volume_A3": 13.6, "Bader_charge_e": -0.78}, "over_the_lowest_form_eV": {"r²SCAN": 0.2}}, {"form": "C", "N": {"height_A": 0.88, "neighbours_A": {"Au": [2.08, 2.08, 2.09, 2.1]}, "next_atom_beyond_those_A": 3.01, "Voronoi_volume_A3": 13.2, "Bader_charge_e": -0.78}, "over_the_lowest_form_eV": {"r²SCAN": 0.22}}, {"form": "D", "N": {"height_A": 0.01, "neighbours_A": {"Au": [2.15, 2.16, 2.2, 2.49, 2.49, 2.6]}, "next_atom_beyond_those_A": 2.96, "Voronoi_volume_A3": 12.2, "Bader_charge_e": -0.79}, "over_the_lowest_form_eV": {"r²SCAN": 0.49}}, {"form": "E", "N": {"height_A": 0.85, "neighbours_A": {"Au": [2.1, 2.18, 2.19, 2.26, 2.27]}, "next_atom_beyond_those_A": 3.17, "Voronoi_volume_A3": 12.3, "Bader_charge_e": -0.8}, "over_the_lowest_form_eV": {"r²SCAN": 0.53}}, {"form": "F", "N": {"height_A": 1.41, "neighbours_A": {"Au": [2.08, 2.15, 2.16, 2.37, 2.37, 2.71]}, "next_atom_beyond_those_A": 3.37, "Voronoi_volume_A3": 12.2, "Bader_charge_e": -0.8}, "over_the_lowest_form_eV": {"r²SCAN": 0.58}}], "lowest_form_over_the_lowest_state_of_N_here_eV": {"r²SCAN": 0.0, "PBEsol": 0.0, "RPBE": 0.0}, "main_hops": [{"hop": 1, "between_forms": ["A", "D"], "atoms_that_move_A": [["N", 1.49]], "N_at_the_top": {"height_A": 0.02, "neighbours_A": {"Au": [2.19, 2.19, 2.2, 2.21]}, "next_atom_beyond_those_A": 2.68, "Voronoi_volume_A3": 12.3, "Bader_charge_e": -0.8}, "top_over_its_two_ends_eV": {"r²SCAN": [0.55, 0.07]}, "top_over_the_lowest_form_eV": {"r²SCAN": 0.55}}, {"hop": 2, "between_forms": ["A", "F"], "atoms_that_move_A": [["N", 1.58]], "N_at_the_top": {"height_A": 0.98, "neighbours_A": {"Au": [2.06, 2.07, 2.07]}, "next_atom_beyond_those_A": 2.76, "Voronoi_volume_A3": 13.2, "Bader_charge_e": -0.76}, "top_over_its_two_ends_eV": {"r²SCAN": [0.66, 0.08]}, "top_over_the_lowest_form_eV": {"r²SCAN": 0.66}}, {"hop": 3, "between_forms": ["D", "C"], "atoms_that_move_A": [["N", 2.27]], "N_at_the_top": {"height_A": 0.85, "neighbours_A": {"Au": [2.07, 2.07, 2.07]}, "next_atom_beyond_those_A": 2.62, "Voronoi_volume_A3": 13.1, "Bader_charge_e": -0.78}, "top_over_its_two_ends_eV": {"r²SCAN": [0.18, 0.45]}, "top_over_the_lowest_form_eV": {"r²SCAN": 0.66}}, {"hop": 4, "between_forms": ["E", "B"], "atoms_that_move_A": [["N", 1.61]], "N_at_the_top": {"height_A": 1.01, "neighbours_A": {"Au": [2.06, 2.08, 2.09]}, "next_atom_beyond_those_A": 2.54, "Voronoi_volume_A3": 13.2, "Bader_charge_e": -0.77}, "top_over_its_two_ends_eV": {"r²SCAN": [0.14, 0.46]}, "top_over_the_lowest_form_eV": {"r²SCAN": 0.67}}, {"hop": 5, "between_forms": ["F", "C"], "atoms_that_move_A": [["N", 1.66]], "N_at_the_top": {"height_A": 1.25, "neighbours_A": {"Au": [2.06, 2.07, 2.1]}, "next_atom_beyond_those_A": 2.63, "Voronoi_volume_A3": 12.8, "Bader_charge_e": -0.77}, "top_over_its_two_ends_eV": {"r²SCAN": [0.2, 0.57]}, "top_over_the_lowest_form_eV": {"r²SCAN": 0.78}}], "lowest_route_along_[1-10]": {"hops_in_a_repeat": 2, "repeat_A": {"[1-10]": 2.92, "[33-2]": 0.0}, "highest_hop": 4, "migration_barrier_eV": {"r²SCAN": 0.67, "PBEsol": 0.74, "RPBE": 0.54}}, "lowest_route_along_[33-2]": {"hops_in_a_repeat": 4, "repeat_A": {"[1-10]": 1.46, "[33-2]": 4.84}, "highest_hop": 5, "migration_barrier_eV": {"r²SCAN": 0.78, "PBEsol": 0.86, "RPBE": 0.65}}}], "result": {"in the perfect crystal": {"carried_in_r²SCAN_by": "N as an interstitial", "activation_energy_eV": {"r²SCAN": 0.72, "PBEsol": 0.73, "RPBE": 0.66}}, "along [1-10]": {"carried_in_r²SCAN_by": "N as an interstitial", "activation_energy_eV": {"r²SCAN": 0.67, "PBEsol": 0.74, "RPBE": 0.54}}, "along [33-2]": {"carried_in_r²SCAN_by": "N as an interstitial", "activation_energy_eV": {"r²SCAN": 0.78, "PBEsol": 0.86, "RPBE": 0.65}}, "segregation_energy_eV_negative_if_bound": {"r²SCAN": -0.35, "PBEsol": -0.5, "RPBE": -0.26}, "easiest_top_over_the_lowest_state_in_the_perfect_crystal_eV": {"r²SCAN": 0.31, "PBEsol": 0.24, "RPBE": 0.29}, "easiest_direction_less_the_perfect_crystal_eV": {"r²SCAN": -0.06, "PBEsol": 0.01, "RPBE": -0.11}, "agreement": "In r²SCAN and RPBE the activation energy is lower along the boundary. In PBEsol the difference is within 0.05 eV of zero. They span 0.12 eV, or 109% of the largest.", "with_the_segregation_energy_counted": {"about": "That difference plus the segregation energy is the change in the activation energy of the flux of N, while it's dilute and in equilibrium with the perfect crystal. A strongly bound one soon fills its sites, and then gains less.", "easiest_direction_less_the_perfect_crystal_eV": {"r²SCAN": -0.41, "PBEsol": -0.49, "RPBE": -0.37}, "agreement": "The methods agree on the sign. In r²SCAN, PBEsol and RPBE that flux has a lower activation energy along the boundary. They span 0.12 eV, or 24% of the largest."}, "log10_rates": {"about": "The common logarithm of (kT/h) exp(−E/kT), per second, with that activation energy as E. The prefactor is assumed, and entropies and correlation are left out, so it may be off by a few powers of ten.", "at_100_C": {"easiest direction": {"r²SCAN": 3.8, "PBEsol": 2.9, "RPBE": 5.6, "spread": 2.7}, "perfect crystal": {"r²SCAN": 3.2, "PBEsol": 3.0, "RPBE": 4.0, "spread": 1.0}}, "at_400_C": {"easiest direction": {"r²SCAN": 8.1, "PBEsol": 7.6, "RPBE": 9.1, "spread": 1.5}, "perfect crystal": {"r²SCAN": 7.8, "PBEsol": 7.7, "RPBE": 8.2, "spread": 0.5}}}}, "structures": {"of": "N as an interstitial, at the boundary, relaxed in r²SCAN", "cell_A": [[7.2911, 4.8364, 0.0], [-7.2911, 4.8364, 0.0], [0.0, 0.0, 27.6438]], "boundary_at_z_A": 13.82, "symbols": "Au Au Au Au Au Au Au Au Au Au Au Au Au Au Au Au Au Au Au Au Au Au Au Au Au Au Au Au Au Au Au Au Au Au Au Au Au Au Au Au Au Au Au Au Au Au Au Au Au Au Au Au Au Au Au Au Au Au Au Au Au Au Au Au Au Au Au Au Au Au Au Au Au Au Au Au Au Au Au Au Au Au Au Au Au Au Au Au Au Au Au Au Au Au Au Au Au Au Au Au Au Au Au Au Au Au Au Au Au Au N", "lowest_form_A": [[-2.19, 7.29, 0.0], [-3.65, 5.07, 1.37], [-3.65, 5.07, 26.27], [0.73, 7.29, 0.0], [-0.73, 5.07, 1.37], [-0.73, 5.07, 26.27], [2.19, 2.45, 0.0], [0.73, 0.24, 1.37], [0.73, 0.24, 26.27], [3.65, 7.29, 0.0], [2.19, 5.07, 1.37], [2.19, 5.07, 26.27], [6.56, 7.29, 0.0], [5.1, 5.07, 1.37], [5.1, 5.07, 26.27], [-0.73, 7.7, 2.51], [-2.19, 5.51, 3.83], [-2.19, 8.14, 5.02], [-3.65, 5.94, 6.29], [-0.73, 8.57, 7.5], [-2.2, 6.38, 8.77], [-2.18, 9.01, 9.97], [-3.65, 6.79, 11.29], [-0.68, 9.43, 12.44], [-2.16, 7.16, 13.83], [-0.68, 9.43, 15.21], [-3.65, 6.79, 16.36], [-2.18, 9.01, 17.69], [-2.2, 6.38, 18.88], [-0.74, 8.57, 20.15], [-3.65, 5.94, 21.36], [-2.19, 8.13, 22.63], [-2.19, 5.51, 23.82], [-0.73, 7.7, 25.14], [2.19, 7.7, 2.51], [0.73, 5.51, 3.83], [0.73, 8.14, 5.01], [-0.73, 5.94, 6.29], [2.19, 8.57, 7.49], [0.73, 6.37, 8.77], [0.74, 8.99, 9.95], [-0.76, 6.84, 11.27], [2.19, 9.31, 12.42], [0.71, 7.24, 13.83], [2.19, 9.31, 15.24], [-0.76, 6.83, 16.39], [0.74, 8.99, 17.7], [0.73, 6.37, 18.88], [2.19, 8.57, 20.16], [-0.73, 5.94, 21.36], [0.73, 8.14, 22.63], [0.73, 5.51, 23.82], [2.19, 7.7, 25.14], [3.64, 2.87, 2.51], [2.19, 0.67, 3.83], [2.19, 3.3, 5.02], [0.73, 1.11, 6.29], [3.64, 3.74, 7.51], [2.19, 1.55, 8.78], [2.19, 4.16, 10.01], [0.74, 1.96, 11.29], [3.78, 4.64, 12.41], [2.19, 2.0, 13.83], [3.79, 4.63, 15.24], [0.74, 1.95, 16.36], [2.19, 4.15, 17.64], [2.19, 1.54, 18.87], [3.64, 3.74, 20.14], [0.73, 1.1, 21.36], [2.19, 3.3, 22.63], [2.19, 0.67, 23.82], [3.64, 2.86, 25.14], [5.1, 7.7, 2.51], [3.64, 5.51, 3.83], [3.65, 8.14, 5.01], [2.19, 5.94, 6.3], [5.11, 8.57, 7.5], [3.65, 6.37, 8.77], [3.64, 8.99, 9.95], [2.19, 6.76, 11.27], [5.06, 9.43, 12.44], [3.66, 7.24, 13.83], [5.06, 9.43, 15.21], [2.19, 6.76, 16.39], [3.64, 8.99, 17.7], [3.65, 6.37, 18.88], [5.11, 8.57, 20.15], [2.19, 5.94, 21.36], [3.65, 8.14, 22.63], [3.64, 5.51, 23.82], [5.1, 7.7, 25.14], [8.02, 7.7, 2.51], [6.56, 5.51, 3.83], [6.56, 8.14, 5.02], [5.1, 5.94, 6.29], [8.03, 8.58, 7.51], [6.57, 6.38, 8.77], [6.55, 9.01, 9.97], [5.13, 6.84, 11.27], [7.88, 9.47, 12.41], [6.53, 7.16, 13.83], [7.88, 9.47, 15.24], [5.13, 6.83, 16.39], [6.55, 9.01, 17.69], [6.57, 6.38, 18.88], [8.03, 8.57, 20.14], [5.1, 5.94, 21.36], [6.57, 8.13, 22.63], [6.56, 5.51, 23.82], [8.02, 7.7, 25.14], [2.19, 4.11, 13.83]], "top_of_the_easiest_route_A": [[-2.19, 7.29, 0.0], [-3.65, 5.07, 1.37], [-3.65, 5.07, 26.27], [0.73, 7.29, 0.0], [-0.73, 5.07, 1.37], [-0.73, 5.07, 26.27], [2.19, 2.45, 0.0], [0.73, 0.24, 1.37], [0.73, 0.24, 26.27], [3.65, 7.29, 0.0], [2.19, 5.07, 1.37], [2.19, 5.07, 26.27], [6.56, 7.29, 0.0], [5.1, 5.07, 1.37], [5.1, 5.07, 26.27], [-0.74, 7.7, 2.5], [-2.2, 5.52, 3.82], [-2.21, 8.15, 5.0], [-3.67, 5.97, 6.27], [-0.76, 8.6, 7.49], [-2.24, 6.42, 8.77], [-2.22, 9.04, 9.96], [-3.65, 6.81, 11.3], [-0.84, 9.39, 12.46], [-2.07, 7.16, 13.84], [-0.61, 9.4, 15.21], [-3.56, 6.77, 16.45], [-2.12, 8.99, 17.72], [-2.13, 6.36, 18.92], [-0.68, 8.56, 20.17], [-3.62, 5.93, 21.37], [-2.16, 8.13, 22.64], [-2.17, 5.51, 23.82], [-0.72, 7.7, 25.14], [2.18, 7.7, 2.5], [0.71, 5.52, 3.83], [0.71, 8.15, 5.01], [-0.76, 5.96, 6.29], [2.15, 8.6, 7.5], [0.7, 6.4, 8.76], [0.68, 9.01, 9.98], [-0.75, 6.81, 11.28], [2.16, 9.15, 12.48], [0.77, 7.12, 13.89], [2.27, 9.37, 15.27], [-0.69, 6.79, 16.4], [0.78, 8.98, 17.7], [0.78, 6.36, 18.89], [2.23, 8.56, 20.16], [-0.69, 5.93, 21.37], [0.76, 8.13, 22.65], [0.75, 5.5, 23.82], [2.2, 7.7, 25.14], [3.64, 2.87, 2.5], [2.17, 0.69, 3.82], [2.17, 3.32, 5.01], [0.71, 1.12, 6.27], [3.61, 3.77, 7.49], [2.17, 1.55, 8.75], [2.17, 4.16, 9.97], [0.52, 2.07, 11.05], [3.61, 4.6, 12.46], [2.42, 2.67, 14.08], [3.82, 4.64, 15.28], [0.79, 1.94, 16.4], [2.24, 4.14, 17.68], [2.23, 1.52, 18.9], [3.68, 3.72, 20.16], [0.76, 1.1, 21.37], [2.21, 3.29, 22.65], [2.2, 0.67, 23.82], [3.65, 2.86, 25.14], [5.09, 7.71, 2.5], [3.62, 5.52, 3.82], [3.61, 8.15, 5.0], [2.15, 5.96, 6.28], [5.05, 8.61, 7.46], [3.6, 6.41, 8.75], [3.59, 9.03, 9.98], [2.15, 6.72, 11.25], [5.08, 9.43, 12.44], [3.69, 7.16, 13.87], [5.13, 9.4, 15.19], [2.24, 6.76, 16.4], [3.71, 8.97, 17.71], [3.69, 6.36, 18.88], [5.14, 8.56, 20.17], [2.22, 5.93, 21.36], [3.67, 8.13, 22.64], [3.66, 5.51, 23.82], [5.11, 7.7, 25.14], [8.01, 7.71, 2.5], [6.55, 5.52, 3.82], [6.54, 8.15, 5.01], [5.06, 5.96, 6.26], [7.99, 8.6, 7.49], [6.48, 6.42, 8.68], [6.48, 9.08, 9.91], [5.01, 6.82, 11.3], [7.96, 9.44, 12.47], [6.56, 7.17, 13.84], [8.0, 9.42, 15.25], [5.2, 6.81, 16.4], [6.61, 8.99, 17.7], [6.61, 6.37, 18.9], [8.06, 8.56, 20.16], [5.13, 5.93, 21.36], [6.58, 8.13, 22.64], [6.58, 5.51, 23.82], [8.03, 7.7, 25.14], [1.41, 1.4, 12.82]]}, "run_times": ["search for forms and paths on the learned potential PET-MAD, 12 runs (108 to 111 atoms): 2 to 400 s each on 8 vCPUs (AMD EPYC, Intel Xeon).", "search for forms and paths on the learned potential PET-MAD (111 atoms): 1,211 s on 16 vCPUs (AMD EPYC).", "force constants on the learned potential PET-MAD, from which DFT's optimiser starts, 7 runs (110 to 111 atoms): 25 to 64 s each on 8 vCPUs (AMD EPYC, Intel Xeon).", "r²SCAN relaxations of forms, paths and saddles in the DFT code, 9 runs (110 to 111 atoms): 13 to 99 s each on one H100.", "r²SCAN single point, with a search for lower electronic states, in the DFT code, 18 runs (108 to 111 atoms): 38 to 70 s each on one H100.", "PBEsol stresses of the perfect crystal, for its lattice, in the DFT code (1 atoms): 5 s on 16 vCPUs (AMD EPYC).", "PBEsol single point, with a search for lower electronic states, in the DFT code, 9 runs (108 to 111 atoms): 22 to 32 s each on one H100.", "RPBE stresses of the perfect crystal, for its lattice, in the DFT code (1 atoms): 8 s on 16 vCPUs (AMD EPYC).", "RPBE single point, with a search for lower electronic states, in the DFT code, 9 runs (108 to 111 atoms): 15 to 30 s each on one H100.", "r²SCAN relaxations of forms, paths and saddles in the DFT code, 4 runs (108 to 109 atoms): 170 to 601 s each on 8 vCPUs (AMD EPYC, AMD EPYC 9755)."]}